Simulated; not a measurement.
{"formula": "Cu6GeMoS8", "space_group": "P6_3mc", "property": "phonon spectrum", "method": {"name": "harmonic phonons by finite displacements in r²SCAN", "program": "The DFT code for the forces and phonopy 4.13 for the interpolation, with our own scripts for the force constants and sums", "known_error": "In our tests of r²SCAN on insulators without moments, the highest optical frequency at Γ, without any longitudinal shift, was typically 1.3% from the measured one (91 crystals) and the entropy at 298 K 1.2% (62), with nine in ten within about 6 and 4%, but one soft polar mode was 30% too low."}, "notes": ["The force constants are from frozen waves at 4 distinct wavevectors, on a superlattice that is at least 15 Å across.", "The LO–TO splitting is from Born charges and ε∞ found by perturbation theory with r²SCAN.", "The sums over the modes are given whether or not the crystal survives to each temperature, and leave out anharmonicity and thermal expansion.", "An instability between the calculated wavevectors could be missed, as could a weak one to a uniform strain.", "The Debye temperature is that of a Debye spectrum with the same mean frequency, and can lie far from the usual one, which rests on the sound waves.", "The dispersion's lines are in the reciprocal axes of the conventional cell, and run from Γ up to the wave that doubles the primitive cell. A point with * is interpolated, which is least sure for the lowest branches, and can make a real mode imaginary. At ζ = 0 the longitudinal modes have their shift for that direction. Only the lowest and the highest modes are listed, and … stands for the rest.", "The remaining notes are on the crystal's structure and ground state.", "r²SCAN puts Cu's and Ag's filled d levels too high, so such a compound's gap is typically 0.6 to 1.1 eV too narrow, and can close."], "values": {"has_imaginary_modes": false, "highest_frequency_cm-1": 443, "optical_frequencies_at_gamma_cm-1": [42, 42, 59, 59, 59, 73, 73, 75, 79, 81, 81, 82, 86, 86, 90, 93, 93, 99, 99, 104, 122, 122, 123, 126, 126, 129, 129, 131, 133, 133, 135, 152, 164, 164, 165, 165, 171, 173, 178, 184, 184, 189, 189, 192, 193, 244, 244, 245, 245, 245, 246, 259, 259, 259, 259, 263, 263, 266, 266, 266, 268, 271, 272, 281, 281, 281, 281, 294, 296, 296, 297, 298, 298, 308, 308, 308, 308, 337, 339, 346, 346, 346, 346, 377, 379, 425, 426, 439, 439, 439, 439, 440, 443], "frequencies_at_zone_boundary_cm-1": {"A": [30, 30, 30, 30, 63, 63, 66, 66, 66, 66, 66, 66, 85, 85, 85, 85, 88, 88, 95, 95, 95, 95, 103, 103, 125, 125, 125, 125, 131, 131, 131, 131, 134, 134, 164, 164, 164, 164, 167, 167, 175, 175, 187, 187, 187, 187, 192, 192, 244, 244, 244, 244, 246, 246, 260, 260, 260, 260, 263, 263, 263, 263, 267, 267, 272, 272, 281, 281, 281, 281, 298, 298, 298, 298, 298, 298, 308, 308, 308, 308, 337, 337, 346, 346, 346, 346, 381, 381, 425, 425, 439, 439, 439, 439, 443, 443], "M": [46, 50, 58, 59, 65, 69, 71, 75, 76, 77, 78, 79, 82, 83, 87, 88, 94, 96, 98, 102, 106, 108, 116, 120, 122, 125, 126, 127, 129, 129, 132, 133, 137, 140, 150, 155, 159, 163, 166, 169, 176, 178, 183, 184, 185, 186, 188, 190, 244, 244, 245, 246, 246, 246, 256, 260, 263, 265, 266, 266, 267, 269, 272, 272, 273, 277, 279, 280, 280, 281, 290, 292, 293, 299, 299, 299, 301, 306, 307, 307, 322, 323, 346, 346, 369, 371, 375, 378, 424, 424, 438, 438, 438, 438, 442, 442], "L": [50, 50, 55, 55, 65, 65, 71, 71, 76, 76, 81, 81, 83, 83, 93, 93, 94, 94, 100, 100, 103, 103, 118, 118, 124, 124, 129, 129, 129, 129, 131, 131, 140, 140, 150, 150, 164, 164, 167, 167, 176, 176, 184, 184, 184, 184, 190, 190, 244, 244, 246, 246, 246, 246, 259, 259, 264, 264, 265, 265, 267, 267, 272, 272, 275, 275, 280, 280, 280, 280, 291, 291, 296, 296, 299, 299, 304, 304, 306, 306, 322, 322, 346, 346, 370, 370, 377, 377, 424, 424, 438, 438, 438, 438, 442, 442]}, "dispersion_cm-1": {"(ζ, 0, 0)": {"ζ = 0": [0, 0, 0, 42, 42, 59, 59, 59, 73, 73, 75, 79, 81, 81, 82, 86, 86, 90, 93, 93, 99, 99, 104, "…", 439, 439, 439, 440, 442, 443], "ζ = 1/4*": [29, 31, 49, 56, 60, 63, 65, 67, 73, 74, 76, 78, 82, 85, 86, "…", 438, 439, 439, 442, 442], "ζ = 1/2": [46, 50, 58, 59, 65, 69, 71, 75, 76, 77, 78, 79, 82, 83, 87, "…", 438, 438, 438, 442, 442]}, "(ζ, ζ, 0)": {"ζ = 0": [0, 0, 0, 42, 42, 59, 59, 59, 73, 73, 75, 79, 81, 81, 82, 86, 86, 90, 93, 93, 99, 99, 104, "…", 439, 439, 439, 440, 442, 443], "ζ = 1/3*": [60, 60, 62, 64, 64, 66, 74, 75, 75, 76, 76, 78, 84, 84, 91, 91, 91, 98, 98, 98, 110, 110, 111, "…", 424, 424, 438, 438, 438, 438, 442, 442], "ζ = 1/2": [46, 50, 58, 59, 65, 69, 71, 75, 76, 77, 78, 79, 82, 83, 87, "…", 438, 438, 438, 442, 442]}, "(0, 0, ζ)": {"ζ = 0": [0, 0, 0, 42, 42, 59, 59, 59, 73, 73, 75, 79, 81, 81, 82, 86, 86, 90, 93, 93, 99, 99, 104, 122, 122, "…", 426, 439, 439, 439, 439, 443, 443], "ζ = 1/4*": [16, 16, 35, 39, 39, 61, 61, 61, 71, 71, 72, 77, 82, 82, 85, 86, 86, 90, 94, 94, 98, 98, 103, "…", 426, 439, 439, 439, 439, 443, 443], "ζ = 1/2": [30, 30, 30, 30, 63, 63, 66, 66, 66, 66, 66, 66, 85, 85, 85, 85, 88, 88, 95, 95, 95, 95, 103, 103, 125, 125, 125, 125, 131, 131, 131, 131, 134, 134, 164, 164, 164, 164, 167, 167, 175, 175, 187, 187, 187, 187, "…", 346, 346, 346, 346, 381, 381, 425, 425, 439, 439, 439, 439, 443, 443]}}, "density_of_states": {"bin_width_cm-1": 25, "percent_of_modes": [0, 2, 8, 11, 5, 9, 7, 7, 0, 6, 12, 11, 5, 3, 2, 2, 2, 7]}, "mean_frequency_cm-1": 216, "mean_frequency_by_element_cm-1": {"Cu": 133, "Ge": 202, "Mo": 241, "S": 278}, "debye_temperature_of_the_mean_frequency_K": 415, "widest_gap_cm-1": 51, "branch_groups": [{"branches": 48, "range_cm-1": [0, 193], "kinetic_energy_percent": {"Cu": 67, "S": 17}}, {"branches": 6, "range_cm-1": [244, 246], "kinetic_energy_percent": {"S": 81, "Cu": 19}}, {"branches": 16, "range_cm-1": [256, 282], "kinetic_energy_percent": {"S": 87, "Cu": 12}}, {"branches": 10, "range_cm-1": [290, 310], "kinetic_energy_percent": {"S": 90}}, {"branches": 2, "range_cm-1": [321, 339], "kinetic_energy_percent": {"S": 95}}, {"branches": 6, "range_cm-1": [346, 383], "kinetic_energy_percent": {"S": 73, "Ge": 27}}, {"branches": 2, "range_cm-1": [424, 426], "kinetic_energy_percent": {"S": 99}}, {"branches": 6, "range_cm-1": [437, 443], "kinetic_energy_percent": {"S": 67, "Mo": 31}}], "zero_point_energy_meV_per_atom": 40.2, "vibrational_free_energy_meV_per_atom": {"50 K": 40, "100 K": 37, "200 K": 21, "298 K": -5, "600 K": -125, "1000 K": -343}, "vibrational_entropy_J_per_K_mol_atoms": {"50 K": 3.0, "100 K": 9.3, "200 K": 20.9, "298 K": 29.3, "600 K": 45.8, "1000 K": 58.3}, "isochoric_heat_capacity_J_per_K_mol_atoms": {"50 K": 5.8, "100 K": 12.8, "200 K": 19.9, "298 K": 22.4, "600 K": 24.3, "1000 K": 24.7}, "isochoric_specific_heat_at_298_K_J_per_g_K": 0.444, "mean_on_site_force_constant_N_per_m": {"Cu": 81, "Ge": 225, "Mo": 443, "S": 163}, "rms_displacement_along_one_axis_at_298_K_Å": {"Cu": 0.113, "Ge": 0.084, "Mo": 0.08, "S": 0.094}, "rms_displacement_along_one_axis_at_0_K_Å": {"Cu": 0.05, "Ge": 0.04, "Mo": 0.035, "S": 0.049}, "rms_displacement_by_axis_at_298_K_Å": {"Cu": {"c": 0.111, "perpendicular to c": 0.115}, "Ge": {"c": 0.081, "perpendicular to c": 0.085}, "Mo": {"c": 0.078, "perpendicular to c": 0.082}, "S": {"c": 0.092, "perpendicular to c": 0.095}}}, "structure": {"cell": {"a": 7.507, "c": 12.339}, "sites": [["Cu", "6c", 0.1621, 0.8379, 0], ["Cu", "6c", 0.4975, 0.5025, 0.2497], ["Ge", "2a", 0, 0, 0.2476], ["Mo", "2b", "1/3", "2/3", 0.8767], ["S", "2a", 0, 0, 0.4295], ["S", "2b", "1/3", "2/3", 0.6942], ["S", "6c", 0.1641, 0.8359, 0.1856], ["S", "6c", 0.497, 0.503, 0.9367]], "relaxed_in": "r²SCAN", "starting_structure": "a guess, made by putting other elements into another crystal's structure, and relaxing or resizing it with learned potentials"}, "ground_state": {"method": "r²SCAN", "program": "dft", "energy_above_hull_meV_per_atom": 0, "magnetic_order": "none"}, "notes_on_the_results": {"notes": ["The optical frequencies at Γ are without the shift of the longitudinal modes, which takes none above the highest.", "The zone's boundary is listed only where a wave doubles the cell. The softest mode there has 50% of its kinetic energy on Cu, 31% on S and 12% on Mo, and moves the atoms mostly perpendicular to c."]}, "run_times": {"this_property": ["r²SCAN single point (32 atoms, 4×4×4 k-mesh): 68 s on 4 vCPUs (Intel Xeon).", "r²SCAN single point, 92 runs: from 23 s (32 atoms, 4×4×4 k-mesh) to 3.8 min (64 atoms, 32 k-points) on 16 vCPUs, summing to 2.3 h.", "r²SCAN DFPT permittivity and Born charges with their ground state (32 atoms, 48 k-points, further k-points of its own for the field's response): 2.2 min on 16 vCPUs (Intel Xeon).", "phonopy, phonon spectrum and thermal properties from given force constants (32 atoms): 4 s on 4 vCPUs (AMD EPYC).", "phonopy, phonon density of states from given force constants (32 atoms): 2 s on 4 vCPUs (AMD EPYC).", "phonopy, phonon dispersion from given force constants (32 atoms): 2 s on 4 vCPUs (AMD EPYC).", "Together these used 37 vCPU-hours."]}}